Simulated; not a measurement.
{"film": "amorphous In–Ga–Zn oxide (In:Ga:Zn = 1:4:1)", "defect": "an oxygen vacancy", "series": "Oxygen vacancies in amorphous In–Ga–Zn oxide (In:Ga:Zn = 1:4:1), from site to site", "method": "Plane-wave PAW DFT in our DFT code, at the one k-point (¼, ¼, ¼) and at the film's own fixed lattice. r²SCAN found the structures, with the middle of a smooth cutoff at 330 eV in the searches and then at 540 eV. HSE06, DD-PBE0 and HISS are single points at those structures, at 510 eV. DD-PBE0 has 1/ε∞ = 0.294 of exact exchange, by the film's calculated ε∞, and HISS is a double range-separated hybrid. An even number of electrons was relaxed without spin, and then tested for a lower magnetic state in r²SCAN, but in the hybrids only at saddles with a narrow gap. \"HSE06, relaxed\" is no single point, but has each structure converged again in HSE06. At each charge DFT relaxed starting structures about the site, and for a full shell that stayed there a learned potential proposed more. The lowest form at the site was taken, which needn't be the lowest in the cell. Where hops were searched, it then settled, step by step, into any lower minimum that it reaches with its electrons kept, either over less than 0.2 eV or, if that minimum is no hop away, by a way no higher than its lowest hop. Values are for the settled form unless they say otherwise. A vacancy lies at that O site of the perfect film which is left over when all O are matched to those by the least movement, so it can move while trapped electrons stay on some of the same metals. An ionised one often settles at another site, and its main level then includes that move. Annealing, which wasn't done, would let an ionised one find lower sites and the glass close up further about it, and so raise its levels. A hop moves an O or H by over 1.5 Å to another site, or changes what an H is bonded to. It keeps any trapped electrons at every minimum and saddle on its way, and in r²SCAN has a barrier back of at least 0.15 eV. Its barrier is r²SCAN's highest saddle over the start, with no zero-point energy or correction for images. Where it has several, those within 0.1 eV of that one were tested too, and some lower ones, as where its prefactor is large. Its rate adds the waiting time over any of them that lengthens the wait by a quarter or more in some method. An untested one may still be the slowest. A rate is along that one way, and counts no time in any minimum but the start. A hop's end may fall further. A single hop may be undone, so these aren't the activation energies of diffusion. Climbing-image nudged elastic bands (NEBs) ran towards the likeliest neighbouring minima. A saddle was sought at each hump, and any that converged was relaxed down both sides, until saddles, or NEBs with no hump, joined the two ends, or a few rounds had run. The lowest hops found are given, with each sort of end in turn. Rates are from harmonic transition-state theory with quantum modes and no thermal expansion, times Skodje and Truhlar's tunnelling factor for a parabolic barrier. A prefactor is one saddle's rate divided by exp(−barrier/kT), so it includes the zero-point energy, which the barrier leaves out. Every method's rate has r²SCAN's prefactor, in which any other mode within 15 cm⁻¹ of zero counts as 15. The modes are the whole cell's, at the lower cutoff. Structures and charges are r²SCAN's. In, Ga and Zn count as bonded to O within 2.65, 2.35 and 2.5 Å, and to H within 2.45, 2.2 and 2.25. A bond to O is broken or made if it passes that by 0.15 Å on both sides. Coordinates are in Å from the O, the vacant site, the H or the middle of two H.", "film's_making": "The film is modelled by 8 cubic, periodic and stoichiometric cells of 174 atoms, with no surface and no hydrogen of their own. A learned potential cooled each from a melt, at 10 K/ps from 1,900 to 700 K, at no pressure. r²SCAN relaxed the cells to zero pressure, though a cube keeps a shear stress of about 1 GPa, and aged them: it put a vacancy (neutral, and +2) or a proton at each O, or a hydride beside each metal atom, relaxed, undid that and relaxed again, and kept any form that was over 0.04 eV lower with no O–O or metal–metal bond. A wider search can still find lower ones. A sputtered or ALD film isn't made so, and its structure may differ.", "known_errors": "At 34 sites r²SCAN's search was repeated with twice the effort and another seed. Of their 50 lowest barriers, 37 stayed within 0.05 eV. The rest moved by a median of 24%, and three several-fold, mostly as the defect began in another form. At the full cutoff and with opposite finite differences, 12 hops' r²SCAN prefactors moved by 0.08 of a decade (root mean square; 20%), but the harmonic approximation itself wasn't tested. Converged again in cells eight times as large, in r²SCAN at the lower cutoff, 61 barriers moved by 0.10 eV (root mean square; 12% of their mean), and most where the defect rearranges the film widely. Nine more had saddles whose filled level lay over r²SCAN's conduction edge or within 0.3 eV of it, and at least four of those ionised. Even with their electrons kept at the defect, the nine fell by 25% on average (17% in HSE06 at those structures), and two by over 75%. At the same structures, 31 r²SCAN barriers differed in VASP by 0.05 eV (root mean square; 6%). Against the RPA at the same structures, 36 barriers of defects with H were on average 12% lower in r²SCAN, and 7 to 8% in HSE06 and DD-PBE0, while HISS's scattered by 12%. For 24 of bare vacancies, the root mean square difference was 5% in HSE06 and DD-PBE0, 10% in r²SCAN and 14% in HISS. ", "lab_check": "We found no measured barrier or rate that is known to be this defect's, so these values are unchecked. Models of films' anneals and transistors' drift that were built on like calculations have missed their tests against measurements.", "cell": {"atoms": "In12 Ga48 Zn12 O102", "side_Å": 12.8, "film's_density_g/cm³": 5.53}, "site": "cell 8, site 73 (InGa2), an O that was chosen at random, apart from its cell's others", "charges": [{"charge": "+2", "start": {"vacant_O_site_in_the_perfect_film": {"its_metals_(and_how_many_O_each_has)": "Ga at 1.81 Å (4 O), Ga at 1.91 Å (5 O), In at 2.12 Å (4 O)", "Bader_charge_e": -1.31, "electron's_potential_energy_over_the_mean_at_O_eV": 0.18}}, "search": "15 relaxations at neighbouring places, 24 NEBs and 25 saddles", "hops": [{"hop": "the vacancy moves", "saddles_on_the_way": 3, "at_the_highest": "a rearrangement on the way", "film's_change": {"furthest_move": "O by 1.69 Å", "move_over_0.5_Å": "4 O, 2 Ga, 1 Zn and 1 In", "bonds_broken": "2 In–O and 4 Ga–O", "bonds_made": "2 In–O, 3 Ga–O and 1 Zn–O"}, "saddle": {"its_unstable_mode_moves_most": "Ga", "moving_O's_metals": "Ga at 1.86 Å (4 O), In at 2.10 Å (5 O), Ga at 2.17 Å (5 O)", "atoms_within_3.5_Å_of_the_moving_O_xyz": "O 0.00 0.00 0.00; Ga 0.61 -0.69 1.62; In -1.61 1.34 0.06; Ga -0.13 -1.01 -1.92; Ga 2.20 0.61 -0.85; O 1.66 -0.99 -1.71; O -1.35 0.32 -2.25; O 0.37 -2.50 1.37; O 2.08 2.10 0.28; O 2.37 -0.20 1.80; O -0.44 -0.22 3.01; O 1.39 1.63 -2.25; O -0.63 2.89 -1.00; O -2.46 -2.17 -0.06", "imaginary_wavenumber_cm⁻¹": 80}, "end": {"metals_about_the_emptied_site": "InGa2"}, "end_over_the_start_eV": {"r²SCAN": 0.43, "HSE06": 0.56, "DD-PBE0": 0.61, "HISS": 0.71, "HSE06, relaxed": 0.55}, "barrier_eV": {"r²SCAN": 0.64, "HSE06": 0.75, "DD-PBE0": 0.8, "HISS": 0.92, "HSE06, relaxed": 0.75}, "barrier's_range_across_methods": {"eV": 0.28, "percent_of_their_mean": 37}, "zero-point_change_eV": -0.07, "rates": {"100 °C": {"prefactor_THz": 120.0, "log10_of_the_rate_per_second": {"r²SCAN": 5.5, "HSE06": 3.9, "DD-PBE0": 3.2, "HISS": 1.6, "HSE06, relaxed": 4.0}, "range_in_decades": 3.8}, "250 °C": {"prefactor_THz": 90.0, "log10_of_the_rate_per_second": {"r²SCAN": 7.8, "HSE06": 6.7, "DD-PBE0": 6.2, "HISS": 5.1, "HSE06, relaxed": 6.7}, "range_in_decades": 2.7}, "400 °C": {"prefactor_THz": 81.0, "log10_of_the_rate_per_second": {"r²SCAN": 9.1, "HSE06": 8.3, "DD-PBE0": 7.9, "HISS": 7.0, "HSE06, relaxed": 8.3}, "range_in_decades": 2.1}}}, {"hop": "the vacancy moves", "saddles_on_the_way": 3, "at_the_highest": "a rearrangement on the way", "film's_change": {"furthest_move": "O by 1.67 Å", "move_over_0.5_Å": "8 O, 2 Ga, 1 In and 2 Zn", "bonds_broken": "2 In–O and 4 Ga–O", "bonds_made": "2 In–O, 2 Ga–O and 1 Zn–O"}, "saddle": {"its_unstable_mode_moves_most": "O", "moving_O's_metals": "Ga at 1.83 Å (4 O), Ga at 1.85 Å (4 O)", "atoms_within_3.5_Å_of_the_moving_O_xyz": "O 0.00 0.00 0.00; Ga -0.65 -1.67 0.37; Ga 1.53 0.41 -0.95; Ga 0.90 1.03 2.20; O 1.72 2.17 -0.55; O 2.81 -0.70 -0.24; O -0.83 1.71 2.22; In -2.13 0.90 -1.86; O -1.44 2.51 -0.76; O 0.62 -2.98 0.22; O -1.21 -1.92 2.08; O -1.89 -2.28 -0.85; Ga 2.30 -2.46 -0.24; O 1.94 0.12 -2.79; Ga -1.36 3.00 0.98", "imaginary_wavenumber_cm⁻¹": 150}, "end": {"metals_about_the_emptied_site": "Ga3"}, "end_over_the_start_eV": {"r²SCAN": 0.27, "HSE06": 0.37, "DD-PBE0": 0.44, "HISS": 0.56, "HSE06, relaxed": 0.37}, "barrier_eV": {"r²SCAN": 0.86, "HSE06": 1.0, "DD-PBE0": 1.08, "HISS": 1.27, "HSE06, relaxed": 0.99}, "barrier's_range_across_methods": {"eV": 0.4, "percent_of_their_mean": 39}, "zero-point_change_eV": -0.11, "other_saddles_that_slow_it": [{"over_r²SCAN's_highest_eV": {"r²SCAN": -0.05, "HSE06": -0.04, "DD-PBE0": -0.06, "HISS": -0.09}, "imaginary_wavenumber_cm⁻¹": 147, "zero-point_change_eV": -0.08, "prefactor_THz": {"100 °C": 140.0, "250 °C": 110.0, "400 °C": 95.0}}], "rates": {"100 °C": {"prefactor_THz": 830.0, "log10_of_the_rate_per_second": {"r²SCAN": 2.9, "HSE06": 1.1, "DD-PBE0": 0.0, "HISS": -2.3, "HSE06, relaxed": 1.1}, "range_in_decades": 5.2}, "250 °C": {"prefactor_THz": 550.0, "log10_of_the_rate_per_second": {"r²SCAN": 6.0, "HSE06": 4.7, "DD-PBE0": 3.9, "HISS": 2.3, "HSE06, relaxed": 4.7}, "range_in_decades": 3.7}, "400 °C": {"prefactor_THz": 460.0, "log10_of_the_rate_per_second": {"r²SCAN": 7.7, "HSE06": 6.7, "DD-PBE0": 6.1, "HISS": 4.9, "HSE06, relaxed": 6.7}, "range_in_decades": 2.8}}, "notes": ["Its rates count the other saddle given too, while the barrier and the prefactor beside them are those of r²SCAN's highest alone. A height over it is from single points at both saddles, as the search left them, with spin tested only at a narrow gap. Relaxed HSE06 takes HSE06's."]}, {"hop": "the vacancy moves", "saddles_on_the_way": 3, "film's_change": {"furthest_move": "O by 1.90 Å", "move_over_0.5_Å": "9 O, 4 Ga and 1 Zn", "bonds_broken": "2 In–O, 5 Ga–O and 1 Zn–O", "bonds_made": "2 In–O, 4 Ga–O and 1 Zn–O"}, "saddle": {"its_unstable_mode_moves_most": "O", "moving_O's_metals": "Ga at 1.85 Å (5 O), In at 2.01 Å (4 O)", "atoms_within_3.5_Å_of_the_moving_O_xyz": "O 0.00 0.00 0.00; Ga 0.29 1.25 -1.34; In -0.89 -1.78 0.25; O 2.00 1.50 -0.17; O -0.77 2.64 -0.75; Ga 1.54 1.69 1.71; O -1.91 -0.86 1.97; O -0.07 0.43 -3.05; Ga 3.09 -0.05 -0.41; In -2.17 2.17 0.71; O -2.97 0.86 -0.75; O 2.67 -1.62 0.58; Ga -0.65 -0.34 3.19; Zn 1.10 -1.26 -2.85; O 0.29 1.28 3.09; O 0.58 -1.66 2.86; Ga 2.26 -1.14 2.36", "imaginary_wavenumber_cm⁻¹": 54}, "end": {"metals_about_the_emptied_site": "InGaZn"}, "end_over_the_start_eV": {"r²SCAN": 0.61, "HSE06": 0.72, "DD-PBE0": 0.78, "HISS": 0.85, "HSE06, relaxed": 0.71}, "barrier_eV": {"r²SCAN": 0.9, "HSE06": 1.05, "DD-PBE0": 1.12, "HISS": 1.26, "HSE06, relaxed": 1.04}, "barrier's_range_across_methods": {"eV": 0.36, "percent_of_their_mean": 34}, "zero-point_change_eV": -0.1, "other_saddles_that_slow_it": [{"over_r²SCAN's_highest_eV": {"r²SCAN": -0.08, "HSE06": -0.09, "DD-PBE0": -0.09, "HISS": -0.08}, "imaginary_wavenumber_cm⁻¹": 147, "zero-point_change_eV": -0.08, "prefactor_THz": {"100 °C": 140.0, "250 °C": 110.0, "400 °C": 95.0}}], "rates": {"100 °C": {"prefactor_THz": 2200.0, "log10_of_the_rate_per_second": {"r²SCAN": 2.9, "HSE06": 0.9, "DD-PBE0": 0.0, "HISS": -2.0, "HSE06, relaxed": 1.0}, "range_in_decades": 4.9}, "250 °C": {"prefactor_THz": 1600.0, "log10_of_the_rate_per_second": {"r²SCAN": 6.0, "HSE06": 4.7, "DD-PBE0": 4.0, "HISS": 2.5, "HSE06, relaxed": 4.7}, "range_in_decades": 3.5}, "400 °C": {"prefactor_THz": 1400.0, "log10_of_the_rate_per_second": {"r²SCAN": 7.8, "HSE06": 6.7, "DD-PBE0": 6.2, "HISS": 5.0, "HSE06, relaxed": 6.8}, "range_in_decades": 2.7}}, "notes": ["Its prefactor is unusually large, as the modes are much softer at the saddle. The harmonic rate may be too high.", "Its rates count the other saddle given too, while the barrier and the prefactor beside them are those of r²SCAN's highest alone. A height over it is from single points at both saddles, as the search left them, with spin tested only at a narrow gap. Relaxed HSE06 takes HSE06's."]}]}, {"charge": "0", "start": {"vacant_O_site_in_the_perfect_film": {"its_metals_(and_how_many_O_each_has)": "Ga at 1.81 Å (4 O), Ga at 1.91 Å (5 O), In at 2.12 Å (4 O)", "Bader_charge_e": -1.31, "electron's_potential_energy_over_the_mean_at_O_eV": 0.18}, "trapped_electrons": {"of_the_highest_filled_level": "Ga with 3 O has 26% (and gains 0.83 e), In with 5 O has 10% (and gains 0.30 e)", "closest_of_those_metals": "Ga–In at 3.01 Å, against 3.64 in the perfect film"}}, "search": "16 relaxations at neighbouring places, 14 NEBs and 17 saddles", "ionising": "It can give electrons to the conduction band. In r²SCAN the lowest such way found has its top 0.18 eV over the start. That is only an upper bound, and has no rate, since the band lies well over its true edge at this k-point. That way is lower than any hop that was found at this charge, so in r²SCAN it would probably ionise first.", "hops": [{"hop": "the vacancy moves", "saddles_on_the_way": 1, "film's_change": {"furthest_move": "O by 3.04 Å", "move_over_0.5_Å": "1 O and 1 Ga", "bonds_broken": "1 Ga–O and 1 Zn–O", "bonds_made": "3 Ga–O"}, "saddle": {"its_unstable_mode_moves_most": "O", "moving_O's_metals": "Ga at 1.97 Å (4 O), Ga at 1.99 Å (4 O), In at 2.08 Å (5 O)", "atoms_within_3.5_Å_of_the_moving_O_xyz": "O 0.00 0.00 0.00; Ga -1.05 0.23 1.65; Ga -1.34 0.93 -1.15; In 2.06 0.17 -0.21; Zn -0.92 -1.99 -1.26; O -2.24 1.11 0.53; O -1.66 -1.53 1.52; O -0.45 2.49 -1.46; O 0.25 -3.09 -0.12; O 1.94 2.41 0.69; O 2.72 -1.80 -0.19; Ga -0.37 -2.91 1.62", "imaginary_wavenumber_cm⁻¹": 196}, "end": {"trapped_electrons": {"of_the_highest_filled_level": "Ga with 3 O has 24% (and gains 0.75 e), Zn with 3 O has 20% (and gains 0.43 e)", "closest_of_those_metals": "Ga–Zn at 2.52 Å, against 3.15 in the perfect film"}, "metals_about_the_emptied_site": "InGaZn"}, "end_over_the_start_eV": {"r²SCAN": -0.15, "HSE06": -0.11, "DD-PBE0": -0.12, "HISS": -0.15, "HSE06, relaxed": -0.11}, "barrier_eV": {"r²SCAN": 1.57, "HSE06": 1.84, "DD-PBE0": 2.03, "HISS": 2.3, "HSE06, relaxed": 1.83}, "barrier's_range_across_methods": {"eV": 0.73, "percent_of_their_mean": 38}, "zero-point_change_eV": -0.06, "rates": {"100 °C": {"prefactor_THz": 400.0, "log10_of_the_rate_per_second": {"DD-PBE0": -12.8}}, "250 °C": {"prefactor_THz": 350.0, "log10_of_the_rate_per_second": {"DD-PBE0": -5.0}}, "400 °C": {"prefactor_THz": 330.0, "log10_of_the_rate_per_second": {"DD-PBE0": -0.7}}}, "notes": ["At the saddle, in r²SCAN, HSE06, HISS and relaxed HSE06, the highest filled level lies over the conduction edge or within 0.3 eV of it, so in a larger cell the band may take its electrons."]}]}], "note_on_the_runs": "A run of rough relaxations has up to four, with the time of all and the steps of the longest.", "run_times": ["rough r²SCAN relaxations of a search, in our DFT code, 8 runs (173 atoms): 189 to 347 s each on 8 vCPUs (AMD EPYC).", "rough r²SCAN bands, with their saddles and descents, in our DFT code, 38 runs (173 atoms): 106 to 1,914 s each on 8 vCPUs (AMD EPYC, Intel Xeon).", "r²SCAN saddle search and single point, in our DFT code, 5 runs (173 atoms): 266 to 2,058 s each on 8 vCPUs (AMD EPYC, Intel Xeon).", "single points in HSE06, DD-PBE0, HISS, with the search for lower states, in our DFT code, 7 runs (173 atoms): 40 to 68 s each on one H100.", "HSE06 saddle search and single point, in our DFT code, 3 runs (173 atoms): 26 to 30 s each on one H100.", "r²SCAN relaxation and single point, in our DFT code, 4 runs (173 atoms): 151 to 737 s each on 8 vCPUs (AMD EPYC, Intel Xeon).", "HSE06 relaxation and single point, in our DFT code, 4 runs (173 atoms): 24 to 29 s each on one H100.", "the whole cell's rough r²SCAN force constants, by finite differences, in our DFT code, 7 runs (173 atoms): 179 to 230 s each on one H100.", "single points in HSE06, DD-PBE0, HISS, with the search for lower states, in our DFT code (173 atoms): 3,513 s on 16 vCPUs (AMD EPYC).", "HSE06 saddle search and single point, in our DFT code (173 atoms): 842 s on 16 vCPUs (AMD EPYC).", "single points in r²SCAN, HSE06, DD-PBE0, HISS, with the search for lower states, in our DFT code, 3 runs (173 atoms): 41 to 44 s each on one H100."]}